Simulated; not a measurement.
{"series": "Pairs of Sr on a site of Zr with a defect between the sites in monoclinic ZrO2, at the charge -3", "what_changes": "the partner", "about": "These values are gathered from the members' own records, and the series may have further members that aren't given here. A pair of members is compared in the methods that have both. The methods disagree on it if two put it in opposite orders, each by more than any stated margin, and it's otherwise too close to tell if one is within that margin. Signs are counted likewise. A percentage is null where the mean size is within the margin. Agreement between methods doesn't show that they're right.", "quantities": [{"quantity": "the relaxation volume with the Fermi level tied to the valence band's edge, in Å³", "methods_and_checks": ["Plane-wave PAW DFT, from supercells' stresses, with each method on its own lattice. Against measurements, and as a share of their mean size, HSE06 missed the volumes of 12 dopants in Si, Ge, GaAs and diamond by 20% on average, the pressure shifts of 16 levels in Si, Ge, GaAs and InP by 19%, and the traceless dipoles of 6 defects in Si and diamond by 26%, with every clear sign right. Most of those levels' shifts are largely the band's own. No other host was checked, and so no oxide or nitride."], "members": [{"member": "an interstitial F", "HSE06": 15.0, "DD-r²SCAN": 19.1, "r²SCAN": 19.3}, {"member": "an interstitial H", "note": "In the search this pair lay above its separated parts at every Fermi level, so it isn't bound, and would last only while they can't move.", "HSE06": 14.9, "DD-r²SCAN": 18.5, "r²SCAN": 18.6}], "agreement": {"margin": 0.7, "all methods": {"on_each_member's_sign": {"agree": 2, "disagree": 0}, "on_each_pair's_order": {"agree": 0, "disagree": 0, "too_close_to_tell": 1}}, "DD-r²SCAN against HSE06": {"on_each_member's_sign": {"agree": 2, "disagree": 0}, "on_each_pair's_order": {"agree": 0, "disagree": 0, "too_close_to_tell": 1}, "mean_difference": 3.85, "mean_absolute_difference_as_percent_of_the_mean_size": 25.8, "mean_absolute_difference_in_changes_between_members_as_percent_of_their_mean_size": null}, "r²SCAN against HSE06": {"on_each_member's_sign": {"agree": 2, "disagree": 0}, "on_each_pair's_order": {"agree": 0, "disagree": 0, "too_close_to_tell": 1}, "mean_difference": 4.0, "mean_absolute_difference_as_percent_of_the_mean_size": 26.8, "mean_absolute_difference_in_changes_between_members_as_percent_of_their_mean_size": null}}}]}